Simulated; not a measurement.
{"series": "Ordered monolayers: R–NH₂ → RNH₂*; bare Pt(111); 5.00 molecules per nm²", "what_changes": "the tail", "about": "These values are gathered from the members' own records, and the series may have further members that aren't given here. A pair of members is compared in the methods that have both. The methods disagree on it if two put it in opposite orders, each by more than any stated margin, and it's otherwise too close to tell if one is within that margin. Signs are counted likewise. A percentage is null where the mean size is within the margin. Agreement between methods doesn't show that they're right.", "quantities": [{"quantity": "the energy of the equation, per molecule, in eV", "methods_and_checks": ["Plane-wave PAW DFT in VASP 6.6.1, at 0 K with no vibrations. rev-vdW-DF2 relaxed the structures, and r²SCAN+rVV10, optB88-vdW and BEEF-vdW are single points on those. These calculations missed our marks against measured monolayers, as their changes of work function are off by 69 to 87%, mostly too negative, and their energies are unchecked. A second, harder search of 55 random layers found a packing over 0.1 eV lower for 3 of them, by up to 0.3 eV (16%). It moved their changes of work function, which depend strongly on the packing, by about 0.14 eV (12%) on average, and by up to 1.6 eV."], "members": [{"member": "R = butyl", "rev-vdW-DF2": -1.24, "r²SCAN+rVV10": -1.37, "optB88-vdW": -1.34, "BEEF-vdW": -0.72}, {"member": "R = phenyl", "note": "This layer is overcrowded: in rev-vdW-DF2 that of 3.75 per nm², at -1.44 eV a molecule, is lower even per area. Not every molecule has a bond to the face, going by distances.", "rev-vdW-DF2": -1.05, "r²SCAN+rVV10": -1.2, "optB88-vdW": -1.19, "BEEF-vdW": -0.53}, {"member": "R = octyl", "rev-vdW-DF2": -1.52, "r²SCAN+rVV10": -1.66, "optB88-vdW": -1.77, "BEEF-vdW": -0.93}, {"member": "R = dodecyl", "rev-vdW-DF2": -1.83, "r²SCAN+rVV10": -2.0, "optB88-vdW": -2.22, "BEEF-vdW": -1.09}, {"member": "R = octadecyl", "rev-vdW-DF2": -2.31, "r²SCAN+rVV10": -2.48, "optB88-vdW": -2.91, "BEEF-vdW": -1.42}], "agreement": {"margin": 0.1, "all methods": {"on_each_member's_sign": {"agree": 5, "disagree": 0}, "on_each_pair's_order": {"agree": 10, "disagree": 0}}, "r²SCAN+rVV10 against rev-vdW-DF2": {"on_each_member's_sign": {"agree": 5, "disagree": 0}, "on_each_pair's_order": {"agree": 10, "disagree": 0}, "mean_difference": -0.152, "mean_absolute_difference_as_percent_of_the_mean_size": 9.6, "mean_absolute_difference_in_changes_between_members_as_percent_of_their_mean_size": 3.5}, "optB88-vdW against rev-vdW-DF2": {"on_each_member's_sign": {"agree": 5, "disagree": 0}, "on_each_pair's_order": {"agree": 10, "disagree": 0}, "mean_difference": -0.296, "mean_absolute_difference_as_percent_of_the_mean_size": 18.6, "mean_absolute_difference_in_changes_between_members_as_percent_of_their_mean_size": 40.2}, "BEEF-vdW against rev-vdW-DF2": {"on_each_member's_sign": {"agree": 5, "disagree": 0}, "on_each_pair's_order": {"agree": 10, "disagree": 0}, "mean_difference": 0.652, "mean_absolute_difference_as_percent_of_the_mean_size": 41.0, "mean_absolute_difference_in_changes_between_members_as_percent_of_their_mean_size": 30.9}}}, {"quantity": "the change of work function, in eV", "methods_and_checks": ["Plane-wave PAW DFT in VASP 6.6.1, at 0 K with no vibrations. rev-vdW-DF2 relaxed the structures, and r²SCAN+rVV10, optB88-vdW and BEEF-vdW are single points on those. These calculations missed our marks against measured monolayers, as their changes of work function are off by 69 to 87%, mostly too negative, and their energies are unchecked. A second, harder search of 55 random layers found a packing over 0.1 eV lower for 3 of them, by up to 0.3 eV (16%). It moved their changes of work function, which depend strongly on the packing, by about 0.14 eV (12%) on average, and by up to 1.6 eV."], "members": [{"member": "R = butyl", "rev-vdW-DF2": -3.66, "r²SCAN+rVV10": -3.71, "optB88-vdW": -3.64, "BEEF-vdW": -3.57}, {"member": "R = phenyl", "note": "This layer is overcrowded: in rev-vdW-DF2 that of 3.75 per nm², at -1.44 eV a molecule, is lower even per area. Not every molecule has a bond to the face, going by distances.", "rev-vdW-DF2": -2.11, "r²SCAN+rVV10": -2.12, "optB88-vdW": -2.09, "BEEF-vdW": -2.0}, {"member": "R = octyl", "rev-vdW-DF2": -3.72, "r²SCAN+rVV10": -3.77, "optB88-vdW": -3.69, "BEEF-vdW": -3.64}, {"member": "R = dodecyl", "rev-vdW-DF2": -3.69, "r²SCAN+rVV10": -3.74, "optB88-vdW": -3.67, "BEEF-vdW": -3.59}, {"member": "R = octadecyl", "rev-vdW-DF2": -3.7, "r²SCAN+rVV10": -3.75, "optB88-vdW": -3.66, "BEEF-vdW": -3.6}], "agreement": {"margin": 0.3, "all methods": {"on_each_member's_sign": {"agree": 5, "disagree": 0}, "on_each_pair's_order": {"agree": 4, "disagree": 0, "too_close_to_tell": 6}}, "r²SCAN+rVV10 against rev-vdW-DF2": {"on_each_member's_sign": {"agree": 5, "disagree": 0}, "on_each_pair's_order": {"agree": 4, "disagree": 0, "too_close_to_tell": 6}, "mean_difference": -0.042, "mean_absolute_difference_as_percent_of_the_mean_size": 1.2, "mean_absolute_difference_in_changes_between_members_as_percent_of_their_mean_size": 2.5}, "optB88-vdW against rev-vdW-DF2": {"on_each_member's_sign": {"agree": 5, "disagree": 0}, "on_each_pair's_order": {"agree": 4, "disagree": 0, "too_close_to_tell": 6}, "mean_difference": 0.026, "mean_absolute_difference_as_percent_of_the_mean_size": 0.8, "mean_absolute_difference_in_changes_between_members_as_percent_of_their_mean_size": 1.5}, "BEEF-vdW against rev-vdW-DF2": {"on_each_member's_sign": {"agree": 5, "disagree": 0}, "on_each_pair's_order": {"agree": 4, "disagree": 0, "too_close_to_tell": 6}, "mean_difference": 0.096, "mean_absolute_difference_as_percent_of_the_mean_size": 2.8, "mean_absolute_difference_in_changes_between_members_as_percent_of_their_mean_size": 2.1}}}]}